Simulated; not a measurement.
{"material": "Pnma PtGe(001) on P4/nmm BiOF(001)", "family": "metals on semiconductors and insulators", "design": {"substrate": "BiOF", "film": "PtGe", "fit": 1}, "method": "One abrupt interface between two stoichiometric slabs in vacuum, at 0 K, with the film strained to the substrate. Indices are on the axes of each space group's standard setting. Each crystal was relaxed beforehand in r²SCAN+rVV10 in VASP. The learned potential PET-MAD ranked its faces and endings, and with D3 chose the arrangement, and but for magnetic metals and some other magnets set the film's thinning and inner displacements and each slab's far face, which DFT holds as they are. r²SCAN+rVV10 in our DFT code (PAW, 480 eV, dipole correction) relaxed up to 6 Å on each side of the interface, and the same atoms of each slab alone, for up to three pairs of endings. The values are those of the pair with the highest work of separation less the cost of its two cuts, which is the potential's. Band edges are those of the unstrained bulk crystals in HSE06, plus any spin–orbit shift, lined up by the atoms' potentials in each slab's middle, and followed to the interface along any field there. The spin–orbit shifts of BiOF are HSE06's own, on that build. They're how far the whole zone's edges move, against the mean potential, when the coupling is turned on.", "check_against_measurements": {"summary": "The barriers were compared with published measurements on 249 pairs, whatever face was measured and with a pair's two barriers related by its measured gap, and were 0.45 eV off for electrons and 0.53 for holes (root mean square), with the largest misses on wide gaps. Their differences between two substrates under one metal beat predicting none, though for electrons only narrowly without the gaps of over 5 eV, but those between two metals on one substrate didn't: they were 0.44 eV off against 0.38, though 70% of those measured at 0.2 eV or more had the right sign. The works were compared with those of 62 pairs, mostly from liquid drops on ceramics or glass and then raised by 28% (the median by which the solid metals' calculated surface energies exceed their liquids' measured surface tensions), and were 0.76 J/m² too high on average, most of all on nitrides, SiC and diamond, and their differences were worse than predicting none (1.04 against 0.54 J/m²). The dipole is unchecked. Where two metals' barriers were calculated to differ by 0.65 eV or more, the measured difference was typically a third of that, so a ranking of metals is the calculation's, and may not hold in real contacts. The 25 electron barriers that were calculated at 0.6 eV or less, with 1.5 eV or more for holes, were 0.5 eV too low on average. About a fifth of the library was added after this comparison: most of its magnets, ordered alloys and semimetals, every crystal of over 24 atoms, and those with Pr, Nd or a noble gas. Eleven electron barriers with those metals, seven of them Cr's, were then 0.77 eV off, or 0.43 without Cr on BN, which was 2.2 eV too low. Three more were stopped unfinished.", "properties": {"electron barrier": {"bar": "missed, with an error in a change of substrate of 0.63 eV, against a bar of 0.40 and 1.31 for predicting no change", "least_change_taken_as_resolved": "0.65 eV"}, "hole barrier": {"bar": "missed, with an error in a change of substrate of 0.80 eV, against a bar of 0.40 and 1.71 for predicting no change", "least_change_taken_as_resolved": "0.8 eV"}}, "failed": {"a barrier's change between two metals on one substrate": "an error of 0.44 eV, against a bar of 0.40 and 0.38 for predicting no change", "work of separation": "an error in a change of 1.04 J/m², against a bar of 0.45 and 0.54 for predicting no change"}}, "known_limit": "Against measurements of liquid metals on crystals with a gap, this method's works of separation did worse than predicting no change. They are those of ideal, clean faces, and can be many times the measured ones, above all on diamond, SiC and nitrides.", "warnings": ["Nothing tests how far the two crystals would react in time, or whether this interface could be grown. Other faces, endings or oxygen contents can give very different values."], "caution": "Some of these results are doubtful; see the notes after them.", "substrate": {"formula": "BiOF", "space_group": "P4/nmm", "lattice_lengths_A": [3.729, 3.729, 6.179], "face": "(001)", "cells_in_the_ending": 1, "outer_planes_before_relaxing": "F, Bi at 0.8 Å, O₂ at 2.1 Å", "on_the_relaxed_bare_face": "each element's outermost atom lies at a depth of 0.0 Å for F, 0.8 Å for Bi and 2.1 Å for O", "hse06_gap_eV": 4.09, "r2scan_rvv10_gap_without_spin_orbit_coupling_eV": 3.78, "spin_orbit_coupling_included": true, "bare_ionisation_energy_eV": 7.49, "bare_electron_affinity_eV": 3.41}, "film": {"formula": "PtGe", "space_group": "Pnma", "lattice_lengths_A": [5.757, 3.713, 6.092], "face": "(001)", "cells_in_the_ending": 1, "outer_planes_before_relaxing": "Ge, Pt at 0.6 Å, Pt at 1.3 Å, Ge at 2.0 Å", "on_the_relaxed_bare_face": "each element's outermost atom lies at a depth of 0.0 Å for Ge and 1.0 Å for Pt", "note": "The lattice lengths are the unstrained crystal's, and the bare levels the strained film's.", "bare_work_function_eV": 4.79}, "fit": "2 cells of PtGe(001) on 3 of BiOF(001), with [010] along [100], in 41.7 Å² and 86 atoms; the film is strained by +0.4% and −2.8% in the plane and +1.7% along its normal", "values": {"electron_barrier_eV": 0.22, "hole_barrier_eV": 3.87, "work_of_separation_J_per_m2": 0.54, "shortest_distance_across_A": 2.01, "interface_dipole_eV": 1.16}, "standard_errors": {}, "definitions": {"electron_barrier_eV": "The substrate's conduction edge less the Fermi level.", "hole_barrier_eV": "The Fermi level less the substrate's valence edge.", "work_of_separation_J_per_m2": "The energy to part the interface into two relaxed slabs, with the film still strained.", "shortest_distance_across_A": "The shortest distance between an atom of the substrate and one of the film.", "interface_dipole_eV": "How far joining raises the film's levels against the substrate's, from where a common vacuum level puts them."}, "search": ["the learned potential PET-MAD, with D3's dispersion, relaxed 32 placings, and has a work of separation of 0.69 J/m² for this one", "BiOF ends, before relaxing and in one cell of its face, in F, Bi at 0.8 Å, O₂ at 2.1 Å", "PtGe ends, before relaxing and in one cell of its face, in Ge, Pt at 0.6 Å, Pt at 1.3 Å, Ge at 2.0 Å"], "other_endings": [], "bonding": "shortest distance across 2.01 Å (Ge–F, the film's atom first); contacts within 1.17 times their covalent radii and 0.7 Å of both atoms' shortest: Ge–F 2.4 per nm² at 2.01 Å, Pt–Bi 2.4 per nm² at 3.06 Å", "structure": {"cell_A": [[3.729, 0.0, 0.0], [0.0, 11.187, 0.0], [0.0, 0.0, 43.2]], "symbols": "F Bi O O Bi F F Bi O O Bi F F Bi O O Bi F F Bi O O Bi F F Bi O O Bi F F Bi O O Bi F F Bi O O Bi F F Bi O O Bi F F Bi O O Bi F Ge Pt Pt Ge Ge Pt Pt Ge Ge Pt Pt Ge Ge Pt Pt Ge Ge Pt Pt Ge Ge Pt Pt Ge Ge Pt Pt Ge Ge Pt Pt Ge", "substrate_atoms": 54, "positions_from_the_learned_potential_A": [[2.0, 0.17, 6.61], [3.63, 1.75, 7.43], [3.71, 11.16, 8.74], [1.84, 1.85, 8.74], [1.82, 11.13, 10.03], [0.05, 1.94, 10.9], [1.86, 0.0, 12.78], [0.0, 1.86, 13.63], [0.0, 0.0, 14.93], [1.86, 1.86, 14.93], [1.86, 0.0, 16.23], [0.0, 1.86, 17.08], [1.96, 0.15, 19.08], [3.65, 1.85, 19.82], [0.0, 0.01, 21.23], [1.87, 1.86, 21.24], [1.86, 11.16, 22.42], [0.02, 2.16, 23.55], [2.0, 3.9, 6.61], [3.63, 5.47, 7.43], [3.71, 3.71, 8.74], [1.84, 5.58, 8.74], [1.82, 3.67, 10.03], [0.05, 5.67, 10.9], [1.86, 3.73, 12.78], [0.0, 5.59, 13.63], [0.0, 3.73, 14.93], [1.86, 5.59, 14.93], [1.86, 3.73, 16.23], [0.0, 5.59, 17.08], [1.96, 3.56, 19.03], [3.72, 5.58, 19.77], [0.01, 3.73, 21.11], [1.87, 5.56, 21.01], [1.87, 3.79, 22.38], [0.02, 5.68, 23.01], [2.0, 7.63, 6.61], [3.63, 9.2, 7.43], [3.71, 7.44, 8.74], [1.84, 9.3, 8.74], [1.82, 7.4, 10.03], [0.05, 9.4, 10.9], [1.86, 7.46, 12.78], [0.0, 9.32, 13.63], [0.0, 7.46, 14.93], [1.86, 9.32, 14.93], [1.86, 7.46, 16.23], [0.0, 9.32, 17.08], [1.93, 7.57, 19.01], [3.7, 9.29, 19.84], [0.01, 7.44, 21.04], [1.86, 9.35, 21.15], [1.86, 7.32, 22.4], [0.01, 9.22, 23.17], [1.88, 6.16, 36.59], [0.01, 10.14, 35.75], [0.01, 7.29, 35.35], [1.88, 8.94, 34.65], [0.02, 5.6, 33.49], [1.88, 7.26, 32.79], [1.88, 4.47, 32.18], [0.02, 8.36, 31.49], [1.88, 6.19, 30.37], [0.01, 10.11, 29.69], [0.01, 7.3, 29.09], [1.88, 8.85, 28.32], [0.02, 6.07, 26.91], [1.88, 7.27, 25.63], [1.88, 4.56, 26.03], [0.02, 8.82, 25.14], [1.88, 0.56, 36.59], [0.01, 4.54, 35.75], [0.01, 1.7, 35.35], [1.88, 3.35, 34.65], [0.02, 0.01, 33.49], [1.88, 1.67, 32.79], [1.88, 10.06, 32.18], [0.02, 2.76, 31.49], [1.88, 0.59, 30.36], [0.02, 4.51, 29.75], [0.01, 1.76, 29.1], [1.88, 3.56, 28.36], [0.02, 0.07, 27.29], [1.88, 1.76, 26.63], [1.88, 10.09, 26.13], [0.02, 2.89, 25.43]], "relaxed_positions_A": [[2.0, 0.17, 6.61], [3.63, 1.75, 7.43], [3.71, 11.16, 8.74], [1.84, 1.85, 8.74], [1.82, 11.13, 10.03], [0.05, 1.94, 10.9], [1.86, 0.0, 12.78], [0.0, 1.86, 13.63], [0.0, 0.0, 14.93], [1.86, 1.86, 14.93], [1.86, 0.0, 16.23], [0.0, 1.86, 17.08], [1.87, 0.11, 19.0], [3.74, 1.87, 19.82], [0.01, 0.03, 21.21], [1.87, 1.87, 21.18], [1.87, 11.2, 22.43], [0.01, 2.09, 23.43], [2.0, 3.9, 6.61], [3.63, 5.47, 7.43], [3.71, 3.71, 8.74], [1.84, 5.58, 8.74], [1.82, 3.67, 10.03], [0.05, 5.67, 10.9], [1.86, 3.73, 12.78], [0.0, 5.59, 13.63], [0.0, 3.73, 14.93], [1.86, 5.59, 14.93], [1.86, 3.73, 16.23], [0.0, 5.59, 17.08], [1.86, 3.6, 18.95], [3.74, 5.61, 19.77], [0.01, 3.74, 21.08], [1.87, 5.57, 21.01], [1.87, 3.8, 22.37], [0.01, 5.66, 22.96], [2.0, 7.63, 6.61], [3.63, 9.2, 7.43], [3.71, 7.44, 8.74], [1.84, 9.3, 8.74], [1.82, 7.4, 10.03], [0.05, 9.4, 10.9], [1.86, 7.46, 12.78], [0.0, 9.32, 13.63], [0.0, 7.46, 14.93], [1.86, 9.32, 14.93], [1.86, 7.46, 16.23], [0.0, 9.32, 17.08], [1.86, 7.5, 18.94], [3.74, 9.34, 19.86], [0.01, 7.46, 21.03], [1.87, 9.38, 21.14], [1.88, 7.34, 22.41], [0.01, 9.23, 23.16], [1.88, 6.12, 36.55], [0.01, 10.09, 35.71], [0.01, 7.25, 35.31], [1.88, 8.9, 34.61], [0.01, 5.56, 33.45], [1.87, 7.22, 32.75], [1.88, 4.43, 32.14], [0.01, 8.31, 31.45], [1.88, 6.16, 30.33], [0.01, 10.06, 29.74], [0.01, 7.24, 28.99], [1.88, 8.86, 28.32], [0.01, 6.07, 26.8], [1.88, 7.26, 25.47], [1.88, 4.56, 25.98], [0.01, 8.82, 25.13], [1.88, 0.52, 36.55], [0.01, 4.5, 35.71], [0.01, 1.66, 35.31], [1.88, 3.31, 34.61], [0.01, -0.04, 33.45], [1.87, 1.63, 32.75], [1.88, 10.02, 32.14], [0.01, 2.72, 31.45], [1.88, 0.59, 30.32], [0.01, 4.47, 29.74], [0.01, 1.74, 29.03], [1.88, 3.57, 28.32], [0.01, 0.04, 27.27], [1.88, 1.77, 26.57], [1.88, 10.07, 26.12], [0.01, 2.83, 25.38]], "largest_force_eV_per_A": 0.029}, "notes_on_the_results": {"warnings": ["The comparison with measurements had no search of the whole zone, and took every spin–orbit shift from r²SCAN, so it doesn't test how the edges of BiOF are found here."]}, "run_times": ["structure search with the learned potential PET-MAD and D3 (86 atoms): 178 s on 16 vCPUs (Intel Xeon).", "r²SCAN+rVV10 potentials and edges of a bulk crystal in our DFT code (6 atoms): 4 s on 16 vCPUs (AMD EPYC).", "HSE06 band edges of a bulk crystal in our DFT code (6 atoms): 6 s on 16 vCPUs (AMD EPYC).", "r²SCAN+rVV10 relaxation of a slab in our DFT code, 3 runs (32 to 86 atoms): 23 to 277 s each on 16 vCPUs (AMD EPYC).", "r²SCAN+rVV10 single point of a slab in our DFT code, 3 runs (32 to 86 atoms): 43 to 260 s each on 16 vCPUs (AMD EPYC, Intel Xeon).", "HSE06 band edges of BiOF, at listed points and over the zone, in our DFT code (6 atoms): 12 s on 16 vCPUs (AMD EPYC).", "HSE06 band edges of BiOF over the zone, without and with spin–orbit coupling, each started from r²SCAN, in our DFT code (6 atoms): 38 s on 16 vCPUs (Intel Xeon)."]}